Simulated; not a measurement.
{"series": "Ordered monolayers: R–C≡CH → RCC* + ½ H₂; bare NiAl(110); 3.46 molecules per nm²", "what_changes": "the tail", "about": "These values are gathered from the members' own records, and the series may have further members that aren't given here. A pair of members is compared in the methods that have both. The methods disagree on it if two put it in opposite orders, each by more than any stated margin, and it's otherwise too close to tell if one is within that margin. Signs are counted likewise. A percentage is null where the mean size is within the margin. Agreement between methods doesn't show that they're right.", "quantities": [{"quantity": "the energy of the equation, per molecule, in eV", "methods_and_checks": ["Plane-wave PAW DFT in VASP 6.6.1, at 0 K with no vibrations. rev-vdW-DF2 relaxed the structures, and r²SCAN+rVV10, optB88-vdW and BEEF-vdW are single points on those. These calculations missed our marks against measured monolayers, as their changes of work function are off by 69 to 87%, mostly too negative, and their energies are unchecked. A second, harder search of 55 random layers found a packing over 0.1 eV lower for 3 of them, by up to 0.3 eV (16%). It moved their changes of work function, which depend strongly on the packing, by about 0.14 eV (12%) on average, and by up to 1.6 eV."], "members": [{"member": "R = butyl", "rev-vdW-DF2": -1.45, "r²SCAN+rVV10": -1.64, "optB88-vdW": -1.42, "BEEF-vdW": -0.93}, {"member": "R = phenyl", "rev-vdW-DF2": -1.49, "r²SCAN+rVV10": -1.72, "optB88-vdW": -1.47, "BEEF-vdW": -0.99}, {"member": "R = octyl", "rev-vdW-DF2": -1.7, "r²SCAN+rVV10": -1.88, "optB88-vdW": -1.82, "BEEF-vdW": -1.09}, {"member": "R = 1H,1H,2H,2H-perfluorodecyl", "rev-vdW-DF2": -1.81, "r²SCAN+rVV10": -2.25, "optB88-vdW": -2.22, "BEEF-vdW": -1.49}, {"member": "R = dodecyl", "rev-vdW-DF2": -2.08, "r²SCAN+rVV10": -2.31, "optB88-vdW": -2.35, "BEEF-vdW": -1.38}, {"member": "R = octadecyl", "rev-vdW-DF2": -2.6, "r²SCAN+rVV10": -2.8, "optB88-vdW": -3.07, "BEEF-vdW": -1.82}], "agreement": {"margin": 0.1, "all methods": {"on_each_member's_sign": {"agree": 6, "disagree": 0}, "on_each_pair's_order": {"agree": 12, "disagree": 1, "too_close_to_tell": 2}}, "r²SCAN+rVV10 against rev-vdW-DF2": {"on_each_member's_sign": {"agree": 6, "disagree": 0}, "on_each_pair's_order": {"agree": 13, "disagree": 0, "too_close_to_tell": 2}, "mean_difference": -0.245, "mean_absolute_difference_as_percent_of_the_mean_size": 13.2, "mean_absolute_difference_in_changes_between_members_as_percent_of_their_mean_size": 19.0}, "optB88-vdW against rev-vdW-DF2": {"on_each_member's_sign": {"agree": 6, "disagree": 0}, "on_each_pair's_order": {"agree": 14, "disagree": 0, "too_close_to_tell": 1}, "mean_difference": -0.203, "mean_absolute_difference_as_percent_of_the_mean_size": 11.9, "mean_absolute_difference_in_changes_between_members_as_percent_of_their_mean_size": 51.6}, "BEEF-vdW against rev-vdW-DF2": {"on_each_member's_sign": {"agree": 6, "disagree": 0}, "on_each_pair's_order": {"agree": 12, "disagree": 1, "too_close_to_tell": 2}, "mean_difference": 0.572, "mean_absolute_difference_as_percent_of_the_mean_size": 30.8, "mean_absolute_difference_in_changes_between_members_as_percent_of_their_mean_size": 39.2}}}, {"quantity": "the change of work function, in eV", "methods_and_checks": ["Plane-wave PAW DFT in VASP 6.6.1, at 0 K with no vibrations. rev-vdW-DF2 relaxed the structures, and r²SCAN+rVV10, optB88-vdW and BEEF-vdW are single points on those. These calculations missed our marks against measured monolayers, as their changes of work function are off by 69 to 87%, mostly too negative, and their energies are unchecked. A second, harder search of 55 random layers found a packing over 0.1 eV lower for 3 of them, by up to 0.3 eV (16%). It moved their changes of work function, which depend strongly on the packing, by about 0.14 eV (12%) on average, and by up to 1.6 eV."], "members": [{"member": "R = butyl", "rev-vdW-DF2": -1.41, "r²SCAN+rVV10": -1.53, "optB88-vdW": -1.38, "BEEF-vdW": -1.34}, {"member": "R = phenyl", "rev-vdW-DF2": -1.52, "r²SCAN+rVV10": -1.66, "optB88-vdW": -1.5, "BEEF-vdW": -1.44}, {"member": "R = octyl", "rev-vdW-DF2": -1.39, "r²SCAN+rVV10": -1.51, "optB88-vdW": -1.36, "BEEF-vdW": -1.33}, {"member": "R = 1H,1H,2H,2H-perfluorodecyl", "rev-vdW-DF2": 0.15, "r²SCAN+rVV10": 0.05, "optB88-vdW": 0.19, "BEEF-vdW": 0.24}, {"member": "R = dodecyl", "rev-vdW-DF2": -1.37, "r²SCAN+rVV10": -1.5, "optB88-vdW": -1.34, "BEEF-vdW": -1.31}, {"member": "R = octadecyl", "rev-vdW-DF2": -1.51, "r²SCAN+rVV10": -1.64, "optB88-vdW": -1.51, "BEEF-vdW": -1.45}], "agreement": {"margin": 0.3, "all methods": {"on_each_member's_sign": {"agree": 5, "disagree": 0, "too_close_to_tell": 1}, "on_each_pair's_order": {"agree": 5, "disagree": 0, "too_close_to_tell": 10}}, "r²SCAN+rVV10 against rev-vdW-DF2": {"on_each_member's_sign": {"agree": 5, "disagree": 0, "too_close_to_tell": 1}, "on_each_pair's_order": {"agree": 5, "disagree": 0, "too_close_to_tell": 10}, "mean_difference": -0.123, "mean_absolute_difference_as_percent_of_the_mean_size": 10.1, "mean_absolute_difference_in_changes_between_members_as_percent_of_their_mean_size": 2.7}, "optB88-vdW against rev-vdW-DF2": {"on_each_member's_sign": {"agree": 5, "disagree": 0, "too_close_to_tell": 1}, "on_each_pair's_order": {"agree": 5, "disagree": 0, "too_close_to_tell": 10}, "mean_difference": 0.025, "mean_absolute_difference_as_percent_of_the_mean_size": 2.0, "mean_absolute_difference_in_changes_between_members_as_percent_of_their_mean_size": 2.6}, "BEEF-vdW against rev-vdW-DF2": {"on_each_member's_sign": {"agree": 5, "disagree": 0, "too_close_to_tell": 1}, "on_each_pair's_order": {"agree": 5, "disagree": 0, "too_close_to_tell": 10}, "mean_difference": 0.07, "mean_absolute_difference_as_percent_of_the_mean_size": 5.7, "mean_absolute_difference_in_changes_between_members_as_percent_of_their_mean_size": 2.5}}}]}